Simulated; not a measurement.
{"formula": "Na9GdSi4S12", "space_group": "C2", "property": "band gap", "method": {"name": "HSE06, without phonons or spin–orbit coupling", "program": "dft", "known_error": "In our tests on 150 semiconductors to which it gave 1 to 4 eV, HSE06 missed the measured gap by 0.3 eV on average, and was up to about 1 eV too narrow in ionic ones."}, "notes": ["Whether the gap is direct is left open, since the calculated cell is nearly 2 copies of a smaller one, whose bands it folds together.", "HSE06 with spin–orbit coupling isn't set up here for magnets.", "The remaining notes are on the crystal's structure and ground state.", "r²SCAN can choose the wrong magnetic order, or give one to a crystal that really has none."], "caution": "The crystal's structure or ground state is in some doubt; see the notes after the results.", "structure": {"cell": {"a": 14.687, "b": 11.531, "c": 6.682, "beta": 98.63}, "sites": [["Na", "2a", 0, 0, 0], ["Na", "2a", 0, 0.3177, 0], ["Na", "2b", 0, 0.8426, 0.5], ["Na", "4c", 0.2453, 0.1676, 0.2391], ["Na", "4c", 0.2473, 0.9856, 0.7535], ["Na", "4c", 0.2484, 0.8415, 0.2533], ["Gd", "2b", 0, 0.4977, 0.5], ["Si", "4c", 0.0788, 0.6662, 0.0233], ["Si", "4c", 0.0796, 0.1615, 0.533], ["S", "4c", 0.1176, 0.3236, 0.3952], ["S", "4c", 0.1176, 0.5113, 0.8742], ["S", "4c", 0.1194, 0.6545, 0.3465], ["S", "4c", 0.1262, 0.817, 0.8945], ["S", "4c", 0.1267, 0.0149, 0.3864], ["S", "4c", 0.1268, 0.1644, 0.8472]], "relaxed_in": "r²SCAN", "starting_structure": "a guess, made by putting other elements into another crystal's structure, and relaxing or resizing it with learned potentials"}, "values": {"band_gap_eV": 3.43, "gap_type": null, "least_direct_gap_eV": null, "band_gap_with_spin_orbit_eV": null}, "ground_state": {"method": "r²SCAN", "program": "dft", "energy_above_hull_meV_per_atom": 0, "band_gap_eV": 2.34, "magnetic_order": "ferromagnetic", "kind_of_order_is_decided_in_this_method": false}, "notes_on_the_results": {"notes": ["The remaining notes are on the crystal's structure and ground state.", "The magnetic order is undecided, since the lowest states are too close to rank with confidence."]}, "run_times": {"this_property": ["HSE06 single point with band energies, 2 runs (26 atoms, 12 k-points, spin-polarised): 29 s (bands at 1 k-point) and 93 s (bands at 3 k-points) on 16 vCPUs (AMD EPYC)."]}}